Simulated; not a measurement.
{"formula": "CsNbS6", "space_group": "Cc", "property": "band gap", "method": {"name": "HSE06, without phonons or spin–orbit coupling, but for the values that name the coupling", "program": "dft", "known_error": "In our tests on 150 semiconductors to which it gave 1 to 4 eV, HSE06 missed the measured gap by 0.3 eV on average, and was up to about 1 eV too narrow in ionic ones."}, "notes": ["HSE06's band edges were sought on its k-mesh, at points where the ground state's bands lie at or near their edges, and where its own levels pointed to a narrower gap. So a place that symmetry doesn't fix is usually taken from those bands, and is only rough.", "Coordinates of k are in the reciprocal axes of the conventional cell."], "caution": "The crystal's structure or ground state is in some doubt; see the notes after the results.", "values": {"band_gap_eV": 2.67, "gap_type": "indirect", "valence_top_at": "near k = (0.2, 0.98, −0.35)", "conduction_bottom_at": "near k = (0.07, 0, −0.19)", "least_direct_gap_eV": 2.74, "least_direct_gap_at": "near k = (0.07, 0, −0.19)", "band_gap_with_spin_orbit_eV": 2.65}, "structure": {"cell": {"a": 8.473, "b": 14.114, "c": 7.187, "beta": 83.52}, "sites": [["Cs", "4a", 0, 0.1615, 0], ["Nb", "4a", 0.0163, 0.4832, 0.6787], ["S", "4a", 0.0874, 0.3158, 0.5713], ["S", "4a", 0.199, 0.3782, 0.1105], ["S", "4a", 0.2301, 0.0368, 0.3145], ["S", "4a", 0.2427, 0.4768, 0.8982], ["S", "4a", 0.3875, 0.1012, 0.4705], ["S", "4a", 0.4208, 0.1192, 0.9273]], "relaxed_in": "r²SCAN+rVV10", "starting_structure": "a guess, made by putting other elements into another crystal's structure, and relaxing or resizing it with learned potentials"}, "ground_state": {"method": "r²SCAN+rVV10", "program": "dft", "energy_above_hull_meV_per_atom": 4, "band_gap_eV": 1.97, "magnetic_order": "none"}, "notes_on_the_results": {"notes": ["The gap with spin–orbit coupling is HSE06's, less the 0.02 eV that the coupling takes from the gap in r²SCAN on this structure.", "The remaining notes are on the crystal's structure and ground state.", "The crystal's relaxation moved far from the starting structure."]}, "run_times": {"this_property": ["HSE06 single point with band energies (16 atoms, 24 k-points, bands at 6 k-points): 42 s on 16 vCPUs (Intel Xeon).", "r²SCAN single point (16 atoms, 24 k-points): 24 s on 4 vCPUs (Intel Xeon).", "r²SCAN single point (16 atoms, 96 k-points): 7 s on 16 vCPUs (AMD EPYC).", "r²SCAN single point with band energies, 3 runs (16 atoms, 24 k-points): from 8 s (bands at 45 k-points) to 9 s (bands at 40 k-points) on 16 vCPUs (AMD EPYC), summing to 25 s.", "r²SCAN+SOC single point with band energies (16 atoms, 24 k-points, with a search for the band edges over many further k-points): 93 s on 16 vCPUs (Intel Xeon).", "Together these used 46 vCPU-minutes.", "Of these, the runs added for a study of the band edges with spin–orbit coupling (methods run: r²SCAN, r²SCAN+SOC) used 35 vCPU-minutes.", "A calculation may also rest on runs that weren't added for it."]}}